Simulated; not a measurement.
{"material": "amorphous La₅₁Al₃₇Si₁₂ oxide", "family": "silicate, aluminate and oxynitride glasses", "design": {"Al": 37, "Mg": 0, "Sr": 0, "La": 51, "Y": 0, "Sc": 0, "Ta": 0, "Ti": 0, "nitrogen": 0}, "nominal_atomic_percent": {"La": 19.92, "Al": 14.45, "Si": 4.69, "O": 60.94}, "method": "One small cell of this glass, which a learned potential quenched from the melt. r²SCAN in the DFT code relaxed the atoms without spin, in a cell whose volume the potential had set, and HSE06 was run on the result. A gap lies between a cell's highest filled and lowest empty levels at Γ, so tail and defect states count. The formation energy is from the elements' crystals and O₂ and N₂ molecules, with no correction. The quench is many orders of magnitude faster than any real melt's, and the glass has no hydrogen or pores, so a deposited film may be denser or lighter. This composition may crystallise or unmix when it is really melted.", "check_against_measurements": "None of these values has been checked against measurements.", "atoms_in_the_cell": {"Al": 12, "La": 16, "O": 50, "Si": 4}, "shows_crystalline_order": false, "formation_energy_ev_per_atom": -3.413, "r2scan_gap_ev": 4.339, "hse06_gap_ev": 5.407, "relaxation": {"converged": true, "steps": 7, "energy_change_ev": -0.104, "largest_force_left_ev_per_angstrom": 0.04}, "structure_from_the_learned_potential": {"cubic_cell_side_angstrom": 10.648, "positions_angstrom": {"Al": [[1.491, 9.141, 8.117], [4.393, 0.138, 2.223], [1.589, 5.067, 1.474], [3.632, 6.818, 2.981], [0.212, 6.525, 3.668], [6.064, 1.971, 6.756], [0.689, 5.522, 9.525], [0.523, 1.455, 3.0], [2.033, 8.083, 0.337], [2.639, 3.767, 7.695], [0.24, 1.215, 7.924], [1.639, 9.175, 2.685]], "La": [[2.294, 2.244, 10.48], [9.666, 10.517, 0.327], [4.823, 9.188, 8.072], [2.346, 6.777, 6.088], [7.218, 1.7, 3.626], [0.319, 3.309, 5.503], [7.823, 6.428, 10.011], [9.078, 6.509, 6.683], [3.786, 3.537, 3.522], [3.33, 0.454, 5.358], [7.263, 7.622, 3.293], [5.659, 5.438, 6.241], [9.38, 3.601, 1.351], [4.055, 5.882, 9.7], [6.114, 2.153, 10.451], [10.193, 9.482, 5.218]], "O": [[8.39, 3.898, 9.837], [1.819, 5.283, 8.205], [5.656, 7.908, 10.189], [9.762, 2.425, 3.588], [2.585, 8.506, 9.39], [0.28, 5.636, 5.223], [9.913, 6.388, 9.116], [1.348, 7.936, 3.958], [6.045, 3.517, 2.326], [2.931, 3.886, 1.261], [4.668, 1.015, 7.198], [1.753, 6.345, 0.136], [4.146, 1.18, 0.817], [7.959, 1.546, 1.211], [5.895, 4.786, 0.036], [7.32, 6.218, 5.047], [4.952, 1.18, 3.556], [8.203, 8.993, 6.556], [5.623, 9.344, 5.854], [0.802, 9.071, 1.049], [0.341, 10.389, 3.239], [0.235, 0.904, 6.208], [0.649, 10.478, 8.921], [5.83, 3.131, 5.441], [3.012, 7.989, 1.803], [2.735, 9.451, 6.874], [6.28, 10.423, 9.865], [9.42, 1.738, 8.753], [5.64, 9.594, 1.748], [4.258, 6.83, 7.625], [0.62, 4.161, 0.014], [7.657, 5.596, 1.752], [0.014, 5.418, 2.294], [7.711, 9.901, 4.158], [2.876, 4.061, 5.977], [2.401, 5.563, 3.052], [4.2, 6.803, 4.64], [6.968, 2.654, 8.124], [7.123, 6.129, 7.921], [3.875, 3.621, 8.93], [9.232, 3.892, 7.17], [0.468, 8.138, 7.069], [7.893, 8.742, 0.646], [5.089, 6.067, 2.221], [7.239, 0.85, 6.034], [0.406, 1.633, 1.24], [1.875, 2.171, 3.902], [1.476, 2.474, 7.998], [3.006, 10.198, 3.12], [9.438, 7.543, 3.936]], "Si": [[7.135, 9.885, 5.714], [6.336, 9.211, 0.311], [6.145, 4.977, 1.636], [8.545, 3.104, 8.416]]}}, "structure_relaxed_by_dft": {"cubic_cell_side_angstrom": 10.648, "positions_angstrom": {"Al": [[1.505, 9.158, 8.122], [4.409, 0.115, 2.179], [1.588, 5.064, 1.491], [3.647, 6.799, 2.984], [0.184, 6.533, 3.685], [6.093, 1.956, 6.765], [0.676, 5.532, 9.525], [0.526, 1.468, 3.011], [2.03, 8.078, 0.357], [2.628, 3.778, 7.705], [0.214, 1.23, 7.927], [1.632, 9.188, 2.7]], "La": [[2.259, 2.223, 10.471], [9.615, 10.546, 0.307], [4.854, 9.208, 8.078], [2.348, 6.786, 6.088], [7.242, 1.715, 3.657], [0.359, 3.318, 5.52], [7.812, 6.417, 10.012], [9.086, 6.527, 6.683], [3.785, 3.542, 3.521], [3.465, 0.408, 5.332], [7.248, 7.6, 3.312], [5.669, 5.421, 6.24], [9.384, 3.6, 1.342], [4.03, 5.916, 9.69], [6.097, 2.163, 10.442], [10.17, 9.511, 5.227]], "O": [[8.378, 3.903, 9.851], [1.809, 5.303, 8.206], [5.67, 7.916, 10.156], [9.766, 2.439, 3.59], [2.573, 8.501, 9.403], [0.278, 5.652, 5.237], [9.907, 6.414, 9.116], [1.326, 7.942, 3.962], [6.059, 3.482, 2.281], [2.888, 3.831, 1.294], [4.712, 1.002, 7.248], [1.756, 6.336, 0.148], [4.136, 1.15, 0.766], [7.989, 1.512, 1.192], [5.866, 4.789, 0.03], [7.328, 6.181, 5.044], [4.99, 1.156, 3.506], [8.144, 8.955, 6.531], [5.585, 9.406, 5.794], [0.809, 9.088, 1.062], [0.367, 10.411, 3.271], [0.134, 0.933, 6.222], [0.671, 10.507, 8.928], [5.814, 3.085, 5.434], [3.025, 7.973, 1.807], [2.761, 9.476, 6.888], [6.292, 10.427, 9.856], [9.412, 1.739, 8.814], [5.638, 9.559, 1.716], [4.249, 6.828, 7.627], [0.612, 4.16, 0.007], [7.647, 5.583, 1.757], [0.013, 5.421, 2.305], [7.704, 9.917, 4.138], [2.874, 4.08, 5.988], [2.416, 5.551, 3.056], [4.226, 6.818, 4.636], [6.977, 2.67, 8.124], [7.137, 6.116, 7.909], [3.84, 3.633, 8.962], [9.258, 3.877, 7.196], [0.482, 8.167, 7.063], [7.906, 8.758, 0.622], [5.096, 6.013, 2.25], [7.262, 0.839, 6.035], [0.384, 1.633, 1.246], [1.888, 2.183, 3.905], [1.459, 2.489, 7.996], [3.024, 10.197, 3.092], [9.403, 7.547, 3.94]], "Si": [[7.121, 9.887, 5.686], [6.35, 9.206, 0.29], [6.148, 4.956, 1.621], [8.551, 3.109, 8.437]]}}, "run_times": ["a learned potential's quench at 7 K/ps in LAMMPS, 4 melts to a run, 4 runs (399 to 402 atoms): 2,595 to 2,689 s each on 4 vCPUs (AMD EPYC).", "a learned potential's quench of 6 small cells in LAMMPS (82 atoms): 190 s on 4 vCPUs (AMD EPYC).", "r²SCAN relaxation, 6 runs (79 to 82 atoms): 31 to 164 s each on 16 vCPUs (AMD EPYC, Intel Xeon).", "r²SCAN single point, 6 runs (79 to 82 atoms): 7 to 15 s each on 16 vCPUs (AMD EPYC, Intel Xeon).", "HSE06 single point, 6 runs (79 to 82 atoms): 15 to 60 s each on 16 vCPUs (AMD EPYC, Intel Xeon)."]}